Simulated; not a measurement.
{"material": "Fm-3m Rh(111) on P-3m1 Ge₂Sb₂Te₅(0001)", "family": "metals on semiconductors and insulators", "design": {"substrate": "Ge2Sb2Te5", "film": "Rh", "fit": 1}, "method": "One abrupt interface between two stoichiometric slabs in vacuum, at 0 K, with the film strained to the substrate. Indices are on the axes of each space group's standard setting. Each crystal was relaxed beforehand in r²SCAN+rVV10 in VASP. The learned potential PET-MAD ranked its faces and endings, and with D3 chose the arrangement, and but for magnetic metals and some other magnets set the film's thinning and inner displacements and each slab's far face, which DFT holds as they are. r²SCAN+rVV10 in our DFT code (PAW, 480 eV, dipole correction) relaxed up to 6 Å on each side of the interface, and the same atoms of each slab alone, for up to three pairs of endings. The values are those of the pair with the highest work of separation less the cost of its two cuts, which is the potential's less what the bare slabs gain in DFT. Band edges are those of the unstrained bulk crystals in HSE06, plus any spin–orbit shift from r²SCAN in VASP, lined up by the atoms' potentials in each slab's middle, and followed to the interface along any field there.", "check_against_measurements": {"summary": "The barriers were compared with published measurements on 249 pairs, whatever face was measured and with a pair's two barriers related by its measured gap, and were 0.45 eV off for electrons and 0.53 for holes (root mean square), with the largest misses on wide gaps. Their differences between two substrates under one metal beat predicting none, though for electrons only narrowly without the gaps of over 5 eV, but those between two metals on one substrate didn't: they were 0.44 eV off against 0.38, though 70% of those measured at 0.2 eV or more had the right sign. The works were compared with those of 62 pairs, mostly from liquid drops on ceramics or glass and then raised by 28% (the median by which the solid metals' calculated surface energies exceed their liquids' measured surface tensions), and were 0.76 J/m² too high on average, most of all on nitrides, SiC and diamond, and their differences were worse than predicting none (1.04 against 0.54 J/m²). The dipole is unchecked. Where two metals' barriers were calculated to differ by 0.65 eV or more, the measured difference was typically a third of that, so a ranking of metals is the calculation's, and may not hold in real contacts. The 25 electron barriers that were calculated at 0.6 eV or less, with 1.5 eV or more for holes, were 0.5 eV too low on average. About a fifth of the library was added after this comparison: most of its magnets, ordered alloys and semimetals, every crystal of over 24 atoms, and those with Pr, Nd or a noble gas. Eleven electron barriers with those metals, seven of them Cr's, were then 0.77 eV off, or 0.43 without Cr on BN, which was 2.2 eV too low. Three more were stopped unfinished.", "properties": {"electron barrier": {"bar": "missed, with an error in a change of substrate of 0.63 eV, against a bar of 0.40 and 1.31 for predicting no change", "least_change_taken_as_resolved": "0.65 eV"}, "hole barrier": {"bar": "missed, with an error in a change of substrate of 0.80 eV, against a bar of 0.40 and 1.71 for predicting no change", "least_change_taken_as_resolved": "0.8 eV"}}, "failed": {"a barrier's change between two metals on one substrate": "an error of 0.44 eV, against a bar of 0.40 and 0.38 for predicting no change", "work of separation": "an error in a change of 1.04 J/m², against a bar of 0.45 and 0.54 for predicting no change"}}, "known_limit": "Against measurements of liquid metals on crystals with a gap, this method's works of separation did worse than predicting no change. They are those of ideal, clean faces, and can be many times the measured ones, above all on diamond, SiC and nitrides.", "warnings": ["Spin–orbit coupling may close or invert Ge₂Sb₂Te₅'s gap, which these edges don't allow for, so they may be out by a few tenths of an eV.", "Ge₂Sb₂Te₅ is a small ordered cell, which stands for a crystal whose mixed atoms are usually disordered. Its gap and band edges may differ from a random one's by a few tenths of an eV.", "Nothing tests how far the two crystals would react in time, or whether this interface could be grown. Other faces, endings or oxygen contents can give very different values."], "substrate": {"formula": "Ge2Sb2Te5", "space_group": "P-3m1", "lattice_lengths_A": [4.243, 4.243, 17.33], "face": "(0001)", "cells_in_the_ending": 1, "outer_planes_before_relaxing": "Te, Sb at 1.7 Å", "on_the_relaxed_bare_face": "each element's outermost atom lies at a depth of 0.0 Å for Te, 1.7 Å for Sb and 5.4 Å for Ge", "hse06_gap_eV": 0.33, "r2scan_rvv10_gap_without_spin_orbit_coupling_eV": 0.37, "spin_orbit_coupling_included": true, "bare_ionisation_energy_eV": 4.66, "bare_electron_affinity_eV": 4.33}, "film": {"formula": "Rh", "space_group": "Fm-3m", "lattice_lengths_A": [3.795, 3.795, 3.795], "face": "(111)", "cells_in_the_ending": 1, "outer_planes_before_relaxing": "Rh, Rh at 2.2 Å", "note": "The lattice lengths are the unstrained crystal's, and the bare levels the strained film's.", "bare_work_function_eV": 5.13}, "fit": "7 cells of Rh(111) on 3 of Ge₂Sb₂Te₅(0001), with [12-3] along [1-100], in 46.8 Å² and 96 atoms; the film is strained by +3.5% and +3.5% in the plane and −1.8% along its normal", "values": {"electron_barrier_eV": 0.1, "hole_barrier_eV": 0.23, "work_of_separation_J_per_m2": 1.89, "shortest_distance_across_A": 2.5, "interface_dipole_eV": 0.7}, "standard_errors": {}, "definitions": {"electron_barrier_eV": "The substrate's conduction edge less the Fermi level.", "hole_barrier_eV": "The Fermi level less the substrate's valence edge.", "work_of_separation_J_per_m2": "The energy to part the interface into two relaxed slabs, with the film still strained.", "shortest_distance_across_A": "The shortest distance between an atom of the substrate and one of the film.", "interface_dipole_eV": "How far joining raises the film's levels against the substrate's, from where a common vacuum level puts them."}, "search": ["the learned potential PET-MAD, with D3's dispersion, relaxed 32 placings, and has a work of separation of 1.92 J/m² for this one", "Ge₂Sb₂Te₅ ends, before relaxing and in one cell of its face, in Te, Sb at 1.7 Å"], "other_endings": [], "bonding": "shortest distance across 2.50 Å (Rh–Te, the film's atom first); contacts within 1.17 times their covalent radii and 0.7 Å of both atoms' shortest: Rh–Te 15.0 per nm² at 2.50–2.66 Å", "structure": {"cell_A": [[0.0, 7.35, 0.0], [-6.365, -3.675, 0.0], [0.0, 0.0, 57.6]], "symbols": "Te Sb Te Ge Te Ge Te Sb Te Te Sb Te Ge Te Ge Te Sb Te Te Sb Te Ge Te Ge Te Sb Te Te Sb Te Ge Te Ge Te Sb Te Te Sb Te Ge Te Ge Te Sb Te Te Sb Te Ge Te Ge Te Sb Te Rh Rh Rh Rh Rh Rh Rh Rh Rh Rh Rh Rh Rh Rh Rh Rh Rh Rh Rh Rh Rh Rh Rh Rh Rh Rh Rh Rh Rh Rh Rh Rh Rh Rh Rh Rh Rh Rh Rh Rh Rh Rh", "substrate_atoms": 54, "positions_from_the_learned_potential_A": [[-2.12, 1.23, 6.56], [-4.24, 0.0, 8.26], [-4.24, 2.45, 10.28], [-2.12, 1.22, 11.94], [-4.24, -0.0, 13.66], [-4.24, 2.45, 15.38], [-2.12, 1.22, 17.04], [-4.24, -0.0, 19.06], [-4.24, 2.45, 20.77], [-2.12, 1.22, 23.88], [-4.24, -0.0, 25.58], [-4.24, 2.45, 27.61], [-2.12, 1.22, 29.27], [-4.24, -0.0, 30.99], [-4.24, 2.45, 32.71], [-2.14, 1.17, 34.4], [-4.28, 0.01, 36.35], [-4.25, 2.45, 38.3], [-4.24, -2.45, 6.56], [-6.36, -3.67, 8.26], [-6.36, -1.22, 10.28], [-4.24, -2.45, 11.94], [0.0, 0.0, 13.66], [0.0, 2.45, 15.38], [-4.24, -2.45, 17.04], [0.0, 0.0, 19.06], [0.0, 2.45, 20.77], [-4.24, -2.45, 23.88], [0.0, 0.0, 25.58], [0.0, 2.45, 27.61], [-4.24, -2.45, 29.27], [0.0, 0.0, 30.99], [0.0, 2.45, 32.71], [-4.19, 4.91, 34.4], [-6.34, 3.69, 36.35], [-0.01, 2.45, 38.35], [-6.36, 1.23, 6.56], [-2.12, 3.68, 8.26], [-2.12, -1.22, 10.28], [-6.36, 1.22, 11.94], [-2.12, 3.67, 13.66], [-2.12, 6.12, 15.38], [-6.36, 1.22, 17.04], [-2.12, 3.67, 19.06], [-2.12, 6.12, 20.77], [-6.36, 1.22, 23.88], [-2.12, 3.67, 25.58], [-2.12, 6.12, 27.61], [-6.36, 1.22, 29.27], [-2.12, 3.67, 30.99], [-2.12, 6.12, 32.71], [-0.04, 4.94, 34.4], [-2.12, 3.64, 36.35], [-2.12, -1.22, 37.95], [-1.53, 1.93, 51.04], [-0.01, 2.45, 48.96], [-1.22, 3.51, 46.83], [-1.52, 1.94, 44.66], [-0.01, 2.46, 42.54], [-1.23, 3.53, 40.42], [-3.34, -0.17, 51.04], [-1.83, 0.35, 48.96], [-3.04, 1.41, 46.83], [-3.35, -0.16, 44.68], [-1.83, 0.36, 42.55], [-3.04, 1.39, 40.42], [-0.62, 6.65, 51.04], [-5.47, 3.5, 48.96], [-0.31, 0.88, 46.83], [-0.61, 6.65, 44.68], [-5.47, 3.5, 42.54], [-0.33, 0.86, 40.43], [-5.16, -2.27, 51.04], [-3.65, -1.75, 48.96], [-4.86, -0.69, 46.83], [-5.17, -2.27, 44.66], [-3.65, -1.75, 42.54], [-4.83, -0.7, 40.42], [-2.43, 4.55, 51.04], [-0.92, 5.08, 48.96], [-2.13, -1.22, 46.83], [-2.44, 4.55, 44.68], [-0.92, 5.08, 42.54], [-2.13, -1.22, 40.46], [-6.07, 0.35, 51.04], [-4.56, 0.88, 48.96], [-5.77, 1.93, 46.83], [-6.06, 0.35, 44.66], [-4.55, 0.88, 42.54], [-5.78, 1.93, 40.42], [-4.25, 2.45, 51.04], [-2.74, 2.98, 48.96], [-3.95, 4.03, 46.83], [-4.25, 2.45, 44.68], [-2.74, 2.98, 42.53], [-3.94, 4.04, 40.42]], "relaxed_positions_A": [[-2.12, 1.23, 6.56], [-4.24, 0.0, 8.26], [-4.24, 2.45, 10.28], [-2.12, 1.22, 11.94], [-4.24, 0.0, 13.66], [-4.24, 2.45, 15.38], [-2.12, 1.22, 17.04], [-4.24, 0.0, 19.06], [-4.24, 2.45, 20.77], [-2.12, 1.22, 23.88], [-4.24, 0.0, 25.58], [-4.24, 2.45, 27.61], [-2.12, 1.22, 29.27], [-4.24, 0.0, 30.99], [-4.24, 2.45, 32.71], [-2.14, 1.21, 34.37], [-4.3, 0.03, 36.39], [-4.25, 2.45, 38.33], [-4.24, -2.45, 6.56], [-6.36, -3.67, 8.26], [-6.36, -1.22, 10.28], [-4.24, -2.45, 11.94], [0.0, 0.0, 13.66], [0.0, 2.45, 15.38], [-4.24, -2.45, 17.04], [0.0, 0.0, 19.06], [0.0, 2.45, 20.77], [-4.24, -2.45, 23.88], [0.0, 0.0, 25.58], [0.0, 2.45, 27.61], [-4.24, -2.45, 29.27], [0.0, 0.0, 30.99], [0.0, 2.45, 32.71], [-4.22, 4.89, 34.37], [-6.32, 3.7, 36.39], [-0.01, 2.45, 38.34], [-6.36, 1.23, 6.56], [-2.12, 3.68, 8.26], [-2.12, -1.22, 10.28], [-6.36, 1.22, 11.94], [-2.12, 3.67, 13.66], [-2.12, 6.12, 15.38], [-6.36, 1.22, 17.04], [-2.12, 3.67, 19.06], [-2.12, 6.12, 20.77], [-6.36, 1.22, 23.88], [-2.12, 3.67, 25.58], [-2.12, 6.12, 27.61], [-6.36, 1.22, 29.27], [-2.12, 3.67, 30.99], [-2.12, 6.12, 32.71], [-0.01, 4.92, 34.37], [-2.12, 3.62, 36.39], [-2.13, -1.22, 37.94], [-1.53, 1.93, 51.05], [-0.01, 2.45, 48.98], [-1.22, 3.51, 46.85], [-1.52, 1.94, 44.68], [-0.01, 2.46, 42.55], [-1.23, 3.53, 40.42], [-3.34, -0.17, 51.05], [-1.83, 0.35, 48.98], [-3.04, 1.41, 46.85], [-3.34, -0.17, 44.68], [-1.83, 0.36, 42.55], [-3.03, 1.39, 40.43], [-0.62, 6.65, 51.05], [-5.47, 3.5, 48.98], [-0.31, 0.88, 46.85], [-0.61, 6.65, 44.68], [-5.47, 3.51, 42.55], [-0.33, 0.86, 40.42], [-5.16, -2.27, 51.05], [-3.65, -1.75, 48.98], [-4.86, -0.69, 46.85], [-5.17, -2.28, 44.68], [-3.65, -1.74, 42.55], [-4.83, -0.7, 40.42], [-2.44, 4.55, 51.05], [-0.92, 5.08, 48.98], [-2.13, -1.22, 46.85], [-2.44, 4.55, 44.68], [-0.92, 5.08, 42.55], [-2.13, -1.22, 40.45], [-6.07, 0.35, 51.05], [-4.56, 0.88, 48.98], [-5.77, 1.93, 46.85], [-6.06, 0.35, 44.68], [-4.56, 0.87, 42.55], [-5.78, 1.93, 40.44], [-4.25, 2.45, 51.05], [-2.74, 2.98, 48.98], [-3.95, 4.03, 46.85], [-4.25, 2.45, 44.69], [-2.73, 2.98, 42.55], [-3.94, 4.04, 40.44]], "largest_force_eV_per_A": 0.03}, "run_times": ["structure search with the learned potential PET-MAD and D3 (96 atoms): 106 s on 16 vCPUs (Intel Xeon).", "r²SCAN+rVV10 potentials and edges of a bulk crystal in our DFT code (9 atoms): 9 s on 16 vCPUs (AMD EPYC).", "HSE06 band edges of a bulk crystal in our DFT code (9 atoms): 17 s on 16 vCPUs (AMD EPYC).", "r²SCAN+rVV10 relaxation of a slab in our DFT code, 3 runs (42 to 96 atoms): 32 to 1,090 s each on 16 vCPUs (Intel Xeon).", "r²SCAN+rVV10 single point of a slab in our DFT code (96 atoms): 253 s on 60 vCPUs (Intel Xeon).", "r²SCAN+rVV10 single point of a slab in our DFT code, 2 runs (42 to 54 atoms): 31 to 169 s each on 16 vCPUs (Intel Xeon)."]}